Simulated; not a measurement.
{"property": "local vibrational modes of a defect", "host": "wurtzite AlN", "formula": "AlN", "defect": "Mg on a site of Al paired with Si on a site of Al", "symbol": "Mg_Al–Si_Al", "charge": "+1", "space_group_of_the_host": "P6_3mc", "series": ["Local modes of Si on a site of Al paired with another defect, in wurtzite AlN", "Local modes of Mg_Al–Si_Al in wurtzite AlN, by charge", "Local modes of Mg_Al–Si_Al(+1) across hosts"], "method": "Every value is calculated by DFT, and not measured, in the plane-wave PAW program VASP 6.6.1, and is in the meta-GGA r²SCAN unless it's under another method's name. The cell has 72 sites, on the lattice of r²SCAN in our DFT code, with one mean-value k-point, a cutoff of 500 eV and the PAW files Al, Mg, N_GW_new and Si. Its charge has a uniform background, and its forces no correction for that. Each run began with a rough one in PBEsol, from neutral atoms, whose mismatch in charge can set off a BRMIX warning there. The form and spin that it starts from were the lowest at this charge in HSE06, in a search of many sites, shapes and spins in our DFT code, on an earlier build, in which this charge is stable for some Fermi levels. That leaves out states whose carrier spreads into the host's bands. Such a search misses a lower form in about 4% of cases. r²SCAN relaxed that start, and moved the light atom (Si#1) by ±0.02 Å along three axes. The other force constants began as the perfect supercell's in r²SCAN, with guessed springs for new bonds. Those that a local mode needs were then calculated, by further moves along it, until at least 95% of it lay along calculated moves. That analysis is by our own code. To compare methods, the screened hybrid HSE06 and the GGAs PBEsol and RPBE were each set to relax the defect in that cell, and to move one light atom there along its stiffest axis. All keep that one lattice. Each method's own would change its values. There is no dispersion term, spin–orbit coupling, temperature or zero-point expansion of the lattice.", "lab_check": "For modes of heavier atoms, r²SCAN passed a check against 45 measured lines in semiconductors, with none in an oxide. It found no mode for one. Its harmonic values of the rest were 2.0% off on average and 9% at worst, and its changes between defects in one host were 8% off, with the right sign in 269 of the 270 that were over 3%. HSE06 was about 2% off, and PBEsol and RPBE 3 to 4% too low. Over both H and heavier atoms, 45 isotope shifts were 4.6% off. Most of the measured lines were read in abstracts, reviews and tables, and no mode in a gap of the host's bands was among them.", "known_error": "In 95 defects in oxides, nitrides and other crystals with wide gaps, a cell of about twice this size changed local modes by 0.5% on average and 2.6% at most, but for one that relaxed otherwise. A 2×2×2 k-mesh changed those of about 120 defects by 0.2% on average and 3% at most. Harder PAW files at 950 eV changed 115 defects' modes by 0.5% on average and 7% at most. Moving every atom changed three defects' by at most 0.2%. A mode near a band's edge can count as local in one cell and not in another, and one can be missed if it's weakly localised, above all in a gap, or if it lies mostly on a displaced neighbour. Under 1,000 cm⁻¹ HSE06's values, which come from its forces, are now and then rough. ", "definitions": "A local mode here lies outside the perfect crystal's phonon bands (over 1% above their top, or in a gap and 2.5% clear of them), and has at least 30% of its kinetic energy on the light atoms and their neighbours. The defect's other atoms may have modes of their own, which are given apart, and only where they were calculated and lie over 2% above the bands. The point group is that of the atoms within about 3 Å of the defect, to 0.05 Å. Modes that it makes degenerate are given as one, at their mean, since the cell's shape and its k-points can split them, and can lower the point group too. Wavenumbers are harmonic unless they're called anharmonic, and are for each element's commonest isotope. Whether a mode shows in infrared absorption or Raman scattering isn't calculated. A light atom's force constants and own wavenumbers are with every other atom held, along its three principal axes, and aren't lines of a spectrum. Its quartiles are those of the wavenumbers among which its kinetic energy along that axis is shared once all atoms move. Inside the host's bands these are rough, since they rest mostly on the perfect crystal's force constants, and are no sharp lines. A small v is a vacancy.", "notes": ["In the search this charge was not stable in r²SCAN, so it may not occur in equilibrium.", "PBEsol has no values, as its electrons didn't keep one state with a gap."], "structure_in_r²SCAN": {"shape": "One Mg lies on a 4-fold site of Al, with 4 N at 1.99 to 2.17 Å. One Si lies on a 4-fold site of Al, with 4 N at 1.74 to 1.79 Å. Those two atoms are 3.12 Å apart.", "point_group": "C1", "atoms_Å": {"Si#1": "0.000 0.000 0.000", "N#2": "-1.459 0.739 -0.583", "N#3": "0.020 -1.686 -0.557", "N#4": "1.460 0.862 -0.556", "N#5": "0.007 0.018 1.790", "Mg#6": "-1.540 2.713 -0.088", "N#7": "-1.550 2.723 2.082"}, "largest_force_left_eV/Å": 0.006}, "electrons_in_r²SCAN": {"net_spin_μB": 1, "moments_in_the_atoms'_spheres_μB": {"N#7": 0.4}, "least_gap_within_one_spin_at_the_k_point_eV": 0.32, "energies_of_other_net_spins_above_it_unrelaxed_eV": {"3 μB": 5.82}}, "top_of_the_host's_phonon_bands_in_r²SCAN": "898 cm⁻¹, from the force constants of a perfect cell of 160 sites. Those lack the long-range field of the longest longitudinal optical waves, which may lie higher, or in a gap. Without that field a gap among the optical bands can also close, and a mode in it then isn't listed.", "local_modes": "In r²SCAN none was found about Si#1, whose motion is shared among the host's own modes, or only weakly localised.", "light_atoms_in_r²SCAN": [{"atom": "Si#1", "neighbours_Å": {"N#2": 1.736, "N#3": 1.776, "N#4": 1.785, "N#5": 1.79}, "principal_axes": [{"axis": "-0.87 0.43 -0.25", "force_constant_eV/Å²": 34.9, "own_wavenumber_cm⁻¹": 583, "quartiles_cm⁻¹": [340, 450, 750]}, {"axis": "0.42 0.90 0.12", "force_constant_eV/Å²": 30.9, "own_wavenumber_cm⁻¹": 548, "quartiles_cm⁻¹": [360, 470, 720]}, {"axis": "-0.28 0.00 0.96", "force_constant_eV/Å²": 29.1, "own_wavenumber_cm⁻¹": 531, "quartiles_cm⁻¹": [290, 440, 700]}]}], "own_wavenumber_of_Si#1_along_its_stiffest_axis": {"by_method_cm⁻¹": {"r²SCAN": 583, "HSE06": 588, "RPBE": 578}, "methods'_range_as_%_of_their_mean": 1.7}, "bonds_by_method_Å": {"mean from Si#1 to N#2, N#3, N#4 and N#5": {"r²SCAN": 1.772, "HSE06": 1.769, "RPBE": 1.774}}, "host_crystal": {"primitive_cell_Å": ["3.1071 0.0000 0.0000", "-1.5536 2.6908 0.0000", "0.0000 0.0000 4.9789"], "supercell_matrices": {"72 sites": [[-3, -1, -1], [3, 1, -1], [0, -3, 1]]}}, "run_times": ["r²SCAN relaxation, force constants and local modes, in VASP, in the small cell (72 atoms): 2,205 s on 16 vCPUs (AMD EPYC).", "HSE06 relaxation and displacements, in VASP, in the small cell (72 atoms): 757 s on 32 vCPUs (AMD EPYC).", "PBEsol relaxation and displacements, in VASP, in the small cell (72 atoms): 412 s on 16 vCPUs (Intel Xeon).", "RPBE relaxation and displacements, in VASP, in the small cell (72 atoms): 470 s on 16 vCPUs (AMD EPYC).", "r²SCAN single point at another spin, in VASP, in the small cell (72 atoms): 205 s on 16 vCPUs (AMD EPYC)."]}